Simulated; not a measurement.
{"formula": "Sr2Pt2Ge", "space_group": "Fdd2", "property": "plasma frequency and Fermi velocity", "method": {"name": "r²SCAN", "program": "The DFT code and BoltzTraP2 26.3.1", "known_error": "In our tests on 28 metals, its plasma frequencies missed the measured ones by 13% in the median and were mostly too high, most of all in the magnets Fe and FeSn, at 1.7 and 2.6 times the measured."}, "notes": ["BoltzTraP2 interpolated the bands from 1066 irreducible k-points. The sums over the Fermi surface are at 300 K, without spin–orbit coupling. The plasma frequency is Drude's, unscreened. All electrons are taken to have one mean free path λ, which isn't calculated. Correlations that make electrons heavier are left out."], "values": {"plasma_frequency_eV": 2.3, "rms_fermi_velocity_1e5_m_per_s": 3.74, "resistivity_times_mean_free_path_1e-16_ohm_m2": 39.0, "lowest_plasma_frequency_eV": 1.39, "highest_plasma_frequency_eV": 2.91, "resistivity_times_mean_free_path_along_best_axis_1e-16_ohm_m2": 27.4, "resistivity_times_mean_free_path_along_worst_axis_1e-16_ohm_m2": 81.3}, "structure": {"cell": {"a": 10.074, "b": 15.968, "c": 5.889}, "sites": [["Sr", "16b", 0.0831, 0.203, 0], ["Pt", "16b", 0.0913, 0.1269, 0.4989], ["Ge", "8a", 0, 0, 0.2857]], "relaxed_in": "r²SCAN", "starting_structure": "a guess, made by putting other elements into another crystal's structure, and relaxing or resizing it with learned potentials"}, "ground_state": {"method": "r²SCAN", "program": "dft", "energy_above_hull_meV_per_atom": 18, "magnetic_order": "none"}, "notes_on_the_results": {"notes": ["The plasma frequency is 2.91 eV along b, 2.35 along a and 1.39 along c, with a root mean square of 2.30. On their own k-mesh, these sums have 0.34 states per eV and atom at the Fermi level.", "The resistivity times λ is 27.4 × 10⁻¹⁶ Ω m² along b, 35.7 along a and 81.3 along c, with a harmonic mean of 39.0."]}, "run_times": {"this_property": ["r²SCAN single point with band energies, 7 runs (10 atoms, 192 k-points): from 11 s (bands at 66 k-points) to 63 s (bands at 320 k-points) on 16 vCPUs (AMD EPYC), summing to 4.8 min.", "BoltzTraP2, band interpolation and Boltzmann transport, 4 runs (10 atoms, 4 bands): from 3 s (66 irreducible k-points) to 5 s (1,066 irreducible k-points) on 4 vCPUs (AMD EPYC), summing to 15 s.", "Together these used 79 vCPU-minutes."]}}